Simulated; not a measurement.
{"title": "Ordered monolayers of R–COOH (R = 1H,1H,2H,2H-perfluorohexyl) on bare Mo(110)", "method": "Plane-wave PAW DFT in VASP 6.6.1, at 0 K with no vibrations. rev-vdW-DF2 relaxed the structures, and r²SCAN+rVV10, optB88-vdW and BEEF-vdW are single points on those. The three vdW-DFs use VASP's recommended PAW datasets at 500 eV, and r²SCAN+rVV10 harder ones at 600 eV. The single points have real-space projectors, a dipole correction and on a metal a finer mesh of k-points than the relaxations. Smearing is Gaussian, of 0.15 eV on a metal and otherwise 0.03, and energies are extrapolated to none. At each density, rigid molecules with extended chains were packed from random starts, the learned potential PET-MAD-S with D3 relaxed and varied the best of those, and DFT relaxed the lowest few. The free molecule is the lowest of up to four conformers, with its chain extended. A second search on the potential began from the lowest arrangements of the heads and their protons that it had found with ethyl tails.", "known_errors": "This kind of calculation missed our marks against measured monolayers, each of which was compared at its measured density, or else at the one with the lowest energy per molecule. For 33 layers the change of work function was off by 0.5 to 0.6 eV (69 to 87%, by the functional), mostly too negative, which is about as poor as guessing one value. Only 8 of those were measured from a clean face, and there rev-vdW-DF2 was off by 0.4 eV (56%). The tilts of 22 were off by 23° (109%), mostly too large. The thicknesses of 13 were off by 18%, and the densities of 18 by 19%, both mostly too small. The energies are unchecked. A second, harder search of 55 random layers found a packing over 0.1 eV lower for 3 of them, by up to 0.3 eV (16%). It moved their changes of work function, which depend strongly on the packing, by about 0.14 eV (12%) on average, and by up to 1.6 eV. Finer k-points moved 16 layers' energies by at most 0.02 eV (0.3% on average). The layer is a perfect crystal with at most three molecules in its cell, on a flat face. So small a cell can space the heads unevenly, which overstates a layer's crowding. A real layer has disordered chains, domains and pinholes, and may rebuild the face, as thiolates do on Cu, Ag and Au by binding adatoms. The search started from the stated form of the head, with acidic protons free to move, so another form may be lower. No barrier to forming the layer, or to its falling apart, was calculated. The energies leave out the entropy that a gas loses on binding, and any solvent, so they don't by themselves say which density forms. ", "face": {"name": "bare Mo(110)", "made": "The slab was cut from the bulk crystal, with 4 atomic layers. The lowest 2 are held at the bulk's places. It keeps the lattice constants of r²SCAN+rVV10, and was relaxed again in each layer's own cell."}, "molecule": {"formula": "C₇H₅F₉O₂", "smiles": "OC(=O)CCC(F)(F)C(F)(F)C(F)(F)C(F)(F)F", "R": "1H,1H,2H,2H-perfluorohexyl"}, "equation": "R–COOH → RCOO* + ½ H₂", "notation": "* marks what is on the face, and a negative energy is downhill from the clean face and the gas. A tilt is from the face's normal, and the thickness runs from the clean face's highest atom to each molecule's highest, both other than H, and is averaged over the cell's molecules. The change of work function is that of the vacuum level over the face, against that under the slab.", "layers": [{"molecules_per_nm²": 3.58, "area_per_molecule_Å²": 28.0, "molecules_in_the_cell": 1, "k_points": "8×8", "energy_of_the_equation_per_molecule_eV": {"rev-vdW-DF2": -2.71, "r²SCAN+rVV10": -3.01, "optB88-vdW": -3.0, "BEEF-vdW": -2.23}, "energy_per_area_in_rev-vdW-DF2_eV_per_nm²": -9.7, "change_of_work_function_eV": {"rev-vdW-DF2": 0.8, "r²SCAN+rVV10": 0.74, "optB88-vdW": 0.87, "BEEF-vdW": 0.98}, "work_function_of_the_clean_slab_eV": {"rev-vdW-DF2": 4.86, "r²SCAN+rVV10": 4.76, "optB88-vdW": 4.85, "BEEF-vdW": 4.79}, "tilt_of_each_tail_degrees": [35], "thickness_Å": 9.5, "gauche_bonds_within_the_cell's_tails": 0, "each_molecule's_bonds_to_the_face_Å": ["O–Mo 2.13, O–Mo 2.17, O–Mo 2.21, C–Mo 2.26, O–Mo 2.28, O–Mo 2.28, C–Mo 2.49, C–Mo 2.71"], "packings_relaxed_with_the_potential": 218, "DFT's_other_packings_above_it_eV_per_molecule": [0.03, 0.03], "notes_on_the_results": {"doubts": ["A carboxylate has bent over, and binds through its carbon too, with two single C–O bonds. Its dipole is unlike the upright form's."]}}, {"molecules_per_nm²": 2.86, "area_per_molecule_Å²": 34.9, "molecules_in_the_cell": 1, "k_points": "6×8", "energy_of_the_equation_per_molecule_eV": {"rev-vdW-DF2": -2.7, "r²SCAN+rVV10": -2.9, "optB88-vdW": -2.97, "BEEF-vdW": -2.21}, "energy_per_area_in_rev-vdW-DF2_eV_per_nm²": -7.7, "change_of_work_function_eV": {"rev-vdW-DF2": 0.65, "r²SCAN+rVV10": 0.59, "optB88-vdW": 0.71, "BEEF-vdW": 0.81}, "work_function_of_the_clean_slab_eV": {"rev-vdW-DF2": 4.83, "r²SCAN+rVV10": 4.76, "optB88-vdW": 4.84, "BEEF-vdW": 4.79}, "tilt_of_each_tail_degrees": [50], "thickness_Å": 8.3, "gauche_bonds_within_the_cell's_tails": 0, "each_molecule's_bonds_to_the_face_Å": ["O–Mo 2.16, O–Mo 2.17, O–Mo 2.18, O–Mo 2.19, C–Mo 2.27, C–Mo 2.66"], "packings_relaxed_with_the_potential": 225, "DFT's_other_packings_above_it_eV_per_molecule": [0.0, 0.01], "notes_on_the_results": {"doubts": ["A carboxylate has bent over, and binds through its carbon too, with two single C–O bonds. Its dipole is unlike the upright form's."]}}, {"molecules_per_nm²": 2.38, "area_per_molecule_Å²": 41.9, "molecules_in_the_cell": 1, "k_points": "5×8", "energy_of_the_equation_per_molecule_eV": {"rev-vdW-DF2": -2.78, "r²SCAN+rVV10": -2.97, "optB88-vdW": -3.05, "BEEF-vdW": -2.3}, "energy_per_area_in_rev-vdW-DF2_eV_per_nm²": -6.6, "change_of_work_function_eV": {"rev-vdW-DF2": 0.43, "r²SCAN+rVV10": 0.37, "optB88-vdW": 0.47, "BEEF-vdW": 0.56}, "work_function_of_the_clean_slab_eV": {"rev-vdW-DF2": 4.83, "r²SCAN+rVV10": 4.76, "optB88-vdW": 4.85, "BEEF-vdW": 4.79}, "tilt_of_each_tail_degrees": [62], "thickness_Å": 7.1, "gauche_bonds_within_the_cell's_tails": 0, "each_molecule's_bonds_to_the_face_Å": ["O–Mo 2.16, O–Mo 2.16, O–Mo 2.17, O–Mo 2.18, C–Mo 2.24, C–Mo 2.73"], "packings_relaxed_with_the_potential": 236, "DFT's_other_packings_above_it_eV_per_molecule": [0.12, 0.19], "notes_on_the_results": {"doubts": ["A carboxylate has bent over, and binds through its carbon too, with two single C–O bonds. Its dipole is unlike the upright form's."]}}], "between_the_densities": {"molecules_per_nm²_with_the_lowest_energy_per_molecule": {"rev-vdW-DF2": 2.38, "r²SCAN+rVV10": 3.58, "optB88-vdW": 2.38, "BEEF-vdW": 2.38}, "one_density_is_within_0.05_eV_of_the_lowest_in_every_method": true, "energy_of_each_added_molecule_eV": {"from 2.38 to 2.86 per nm²": {"rev-vdW-DF2": -2.3, "r²SCAN+rVV10": -2.6, "optB88-vdW": -2.6, "BEEF-vdW": -1.8}, "from 2.86 to 3.58 per nm²": {"rev-vdW-DF2": -2.8, "r²SCAN+rVV10": -3.4, "optB88-vdW": -3.1, "BEEF-vdW": -2.3}}, "note": "An added molecule's energy is a small difference between two layers, which magnifies their errors several times."}, "structure_of_one_layer": {"molecules_per_nm²": 3.58, "cell_Å": [[-5.446, 0.0, 0.0], [-0.908, -5.134, 0.0], [0.0, 0.0, 36.0]], "atoms_Å": ["Mo -3.63 -1.28 1.00 held", "Mo -2.72 0.00 3.22 held", "Mo -2.73 -3.85 5.42", "Mo -1.73 -2.61 7.70", "Mo -0.91 -1.28 1.00 held", "Mo 0.00 0.00 3.22 held", "Mo -5.46 -3.86 5.46", "Mo -4.42 -2.55 7.64", "Mo -2.72 -3.85 1.00 held", "Mo -1.82 -2.57 3.22 held", "Mo -0.90 -1.30 5.48", "Mo -0.04 0.10 7.57", "Mo -5.45 -3.85 1.00 held", "Mo -4.54 -2.57 3.22 held", "Mo -3.61 -1.30 5.48", "Mo -2.65 0.02 7.67", "O -2.93 -6.48 9.38", "C -4.21 -7.03 9.48", "O -5.14 -6.01 9.06", "C -4.59 -7.61 10.82", "C -3.47 -8.44 11.46", "C -3.96 -9.02 12.77", "F -4.92 -9.99 12.52", "F -4.57 -8.04 13.52", "C -2.85 -9.66 13.64", "F -1.85 -8.74 13.79", "F -2.35 -10.74 12.94", "C -3.27 -10.15 15.07", "F -4.23 -11.11 14.93", "F -3.77 -9.09 15.77", "C -2.13 -10.76 15.95", "F -2.67 -11.17 17.11", "F -1.19 -9.83 16.22", "F -1.55 -11.82 15.34", "H -4.85 -6.77 11.49", "H -5.50 -8.22 10.69", "H -2.60 -7.80 11.65", "H -3.16 -9.27 10.80"]}, "run_times": ["rev-vdW-DF2 relaxation of a molecule in VASP, with the learned potential PET-MAD-S choosing the steps, 2 runs (23 atoms): 776 to 960 s each on 32 vCPUs (AMD EPYC).", "single points of a molecule in VASP, in rev-vdW-DF2, optB88-vdW, BEEF-vdW (23 atoms): 309 s on 32 vCPUs (AMD EPYC).", "single points of a molecule in VASP, in r²SCAN+rVV10 (23 atoms): 320 s on 32 vCPUs (AMD EPYC).", "rev-vdW-DF2 relaxation of a molecule in VASP, with the learned potential PET-MAD-S choosing the steps (2 atoms): 160 s on 8 vCPUs (AMD EPYC).", "single points of a molecule in VASP, in rev-vdW-DF2, optB88-vdW, BEEF-vdW (2 atoms): 206 s on 8 vCPUs (AMD EPYC).", "single points of a molecule in VASP, in r²SCAN+rVV10 (2 atoms): 183 s on 8 vCPUs (AMD EPYC).", "search over packings with the learned potential PET-MAD-S and D3, 18 runs (26 to 46 atoms): 110 to 759 s each on 16 vCPUs (AMD EPYC, Intel Xeon).", "rev-vdW-DF2 relaxation in VASP, with the learned potential PET-MAD-S choosing the steps, 16 runs (16 to 46 atoms): 649 to 5,182 s each on 16 vCPUs (AMD EPYC, Intel Xeon).", "single points in VASP, in rev-vdW-DF2, optB88-vdW, BEEF-vdW, 8 runs (16 to 46 atoms): 2,136 to 4,482 s each on 16 vCPUs (AMD EPYC).", "single points in VASP, in r²SCAN+rVV10, 6 runs (16 to 46 atoms): 2,423 to 6,160 s each on 32 vCPUs (AMD EPYC, Intel Xeon).", "single points in VASP, in rev-vdW-DF2, with spin, 3 runs (38 to 46 atoms): 1,128 to 1,757 s each on 16 vCPUs (AMD EPYC)."]}